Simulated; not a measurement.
{"series": "Adsorption of chlorinating gases on a free monolayer of h-BN", "what_changes": "the gas", "about": "These values are gathered from the members' own records, and the series may have further members that aren't given here. A pair of members is compared in the methods that have both. The methods disagree on it if two put it in opposite orders, each by more than any stated margin, and it's otherwise too close to tell if one is within that margin. Signs are counted likewise. A percentage is null where the mean size is within the margin. Agreement between methods doesn't show that they're right.", "quantities": [{"quantity": "adsorption energy, in eV", "methods_and_checks": ["Plane-wave PAW DFT, with one adsorbate in a periodic slab's cell. A learned potential proposed the poses, r²SCAN+rVV10 relaxed the best, and the other functionals took its lowest structure, which they relaxed again on metals and left as it was elsewhere, so another form may be lower in them. Each value is for the lowest structure found in which the adsorbate stays whole, counted from the clean slab and the free adsorbate, and is negative for binding. A member that reacted in every start, or in effect in its lowest structure, is missing. Reactions weren't searched for and no barrier was calculated, so a member with no remark on a lower product may be only metastable too. Members can also differ in their cell, as each one's coverage shows, and unlike surfaces in their slab's thickness and in how fully they're ended."], "members": [{"member": "HCl", "note": "0.7 per nm²; hydrogen-bonded; its class is unchecked against measurements", "r²SCAN+rVV10": -0.19, "rev-vdW-DF2": -0.18, "RPBE-D3": -0.21, "HSE06-D3": -0.2, "ωB97M-V": -0.17}, {"member": "Cl2", "note": "0.7 per nm²; no bond to the surface; its class is unchecked against measurements", "r²SCAN+rVV10": -0.26, "rev-vdW-DF2": -0.25, "RPBE-D3": -0.22, "HSE06-D3": -0.21, "ωB97M-V": -0.19}, {"member": "BCl3", "note": "0.7 per nm²; no bond to the surface; its class is unchecked against measurements", "r²SCAN+rVV10": -0.36, "rev-vdW-DF2": -0.34, "RPBE-D3": -0.31, "HSE06-D3": -0.39, "ωB97M-V": -0.42}], "agreement": {"margin": 0.05, "all methods": {"on_each_member's_sign": {"agree": 3, "disagree": 0}, "on_each_pair's_order": {"agree": 2, "disagree": 0, "too_close_to_tell": 1}}, "rev-vdW-DF2 against r²SCAN+rVV10": {"on_each_member's_sign": {"agree": 3, "disagree": 0}, "on_each_pair's_order": {"agree": 3, "disagree": 0}, "mean_difference": 0.0133, "mean_absolute_difference_as_percent_of_the_mean_size": 4.9, "mean_absolute_difference_in_changes_between_members_as_percent_of_their_mean_size": 5.9}, "RPBE-D3 against r²SCAN+rVV10": {"on_each_member's_sign": {"agree": 3, "disagree": 0}, "on_each_pair's_order": {"agree": 2, "disagree": 0, "too_close_to_tell": 1}, "mean_difference": 0.0233, "mean_absolute_difference_as_percent_of_the_mean_size": 13.6, "mean_absolute_difference_in_changes_between_members_as_percent_of_their_mean_size": 41.2}, "HSE06-D3 against r²SCAN+rVV10": {"on_each_member's_sign": {"agree": 3, "disagree": 0}, "on_each_pair's_order": {"agree": 2, "disagree": 0, "too_close_to_tell": 1}, "mean_difference": 0.00333, "mean_absolute_difference_as_percent_of_the_mean_size": 11.1, "mean_absolute_difference_in_changes_between_members_as_percent_of_their_mean_size": 47.1}, "ωB97M-V against r²SCAN+rVV10": {"on_each_member's_sign": {"agree": 3, "disagree": 0}, "on_each_pair's_order": {"agree": 2, "disagree": 0, "too_close_to_tell": 1}, "mean_difference": 0.01, "mean_absolute_difference_as_percent_of_the_mean_size": 18.5, "mean_absolute_difference_in_changes_between_members_as_percent_of_their_mean_size": 76.5}}}]}